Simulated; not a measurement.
{"series": "The (111) films of CoAl (CsCl type) with both faces ending in Al", "what_changes": "the thickness", "about": "These values are gathered from the members' own records, and the series may have further members that aren't given here. A pair of members is compared in the methods that have both. The methods disagree on it if two put it in opposite orders, each by more than any stated margin, and it's otherwise too close to tell if one is within that margin. Signs are counted likewise. A percentage is null where the mean size is within the margin. Agreement between methods doesn't show that they're right.", "quantities": [{"quantity": "the ballistic conductance per area along [10-1], in 1/(fΩ m²)", "methods_and_checks": ["Plane-wave DFT in VASP, for perfect, free-standing cuts through the crystal, relaxed in PBEsol in their shortest repeat, and scaled to each other method's lattice. Sizes are nominal. The ballistic conductance counts the open channels at 300 K, and isn't a resistivity. It hasn't been checked against measurements."], "members": [{"member": "0.41 nm, of Al3Co2", "PBEsol": 0.95, "r²SCAN": 0.918, "RPBE": 0.862}, {"member": "0.73 nm, of Al5Co4", "PBEsol": 0.655, "r²SCAN": 0.731, "RPBE": 0.64}, {"member": "1.22 nm, of Al8Co7", "PBEsol": 0.525, "r²SCAN": 0.565, "RPBE": 0.511}, {"member": "1.87 nm, of Al12Co11", "PBEsol": 0.465, "r²SCAN": 0.44, "RPBE": 0.449}, {"member": "3.02 nm, of Al19Co18", "PBEsol": 0.419, "r²SCAN": 0.366, "RPBE": 0.399}], "agreement": {"margin": 0.01, "all methods": {"on_each_member's_sign": {"agree": 5, "disagree": 0}, "on_each_pair's_order": {"agree": 10, "disagree": 0}}, "r²SCAN against PBEsol": {"on_each_member's_sign": {"agree": 5, "disagree": 0}, "on_each_pair's_order": {"agree": 10, "disagree": 0}, "mean_difference": 0.0012, "mean_absolute_difference_as_percent_of_the_mean_size": 7.5, "mean_absolute_difference_in_changes_between_members_as_percent_of_their_mean_size": 26.4}, "RPBE against PBEsol": {"on_each_member's_sign": {"agree": 5, "disagree": 0}, "on_each_pair's_order": {"agree": 10, "disagree": 0}, "mean_difference": -0.0306, "mean_absolute_difference_as_percent_of_the_mean_size": 5.1, "mean_absolute_difference_in_changes_between_members_as_percent_of_their_mean_size": 12.2}}}, {"quantity": "the ballistic conductance per area along [1-21], in 1/(fΩ m²)", "methods_and_checks": ["Plane-wave DFT in VASP, for perfect, free-standing cuts through the crystal, relaxed in PBEsol in their shortest repeat, and scaled to each other method's lattice. Sizes are nominal. The ballistic conductance counts the open channels at 300 K, and isn't a resistivity. It hasn't been checked against measurements."], "members": [{"member": "0.41 nm, of Al3Co2", "PBEsol": 0.965, "r²SCAN": 0.932, "RPBE": 0.876}, {"member": "0.73 nm, of Al5Co4", "PBEsol": 0.669, "r²SCAN": 0.736, "RPBE": 0.651}, {"member": "1.22 nm, of Al8Co7", "PBEsol": 0.531, "r²SCAN": 0.572, "RPBE": 0.517}, {"member": "1.87 nm, of Al12Co11", "PBEsol": 0.469, "r²SCAN": 0.435, "RPBE": 0.452}, {"member": "3.02 nm, of Al19Co18", "PBEsol": 0.419, "r²SCAN": 0.364, "RPBE": 0.399}], "agreement": {"margin": 0.01, "all methods": {"on_each_member's_sign": {"agree": 5, "disagree": 0}, "on_each_pair's_order": {"agree": 10, "disagree": 0}}, "r²SCAN against PBEsol": {"on_each_member's_sign": {"agree": 5, "disagree": 0}, "on_each_pair's_order": {"agree": 10, "disagree": 0}, "mean_difference": -0.0028, "mean_absolute_difference_as_percent_of_the_mean_size": 7.5, "mean_absolute_difference_in_changes_between_members_as_percent_of_their_mean_size": 24.7}, "RPBE against PBEsol": {"on_each_member's_sign": {"agree": 5, "disagree": 0}, "on_each_pair's_order": {"agree": 10, "disagree": 0}, "mean_difference": -0.0316, "mean_absolute_difference_as_percent_of_the_mean_size": 5.2, "mean_absolute_difference_in_changes_between_members_as_percent_of_their_mean_size": 11.8}}}, {"quantity": "the excess energy over the bulk and any surplus element, for the nominal surface, as a mean of both faces, in J/m²", "methods_and_checks": ["Plane-wave DFT in VASP, for perfect, free-standing cuts through the crystal, relaxed in PBEsol in their shortest repeat, and scaled to each other method's lattice. Sizes are nominal. The ballistic conductance counts the open channels at 300 K, and isn't a resistivity. It hasn't been checked against measurements."], "members": [{"member": "0.41 nm, of Al3Co2", "PBEsol": 2.09, "r²SCAN": 2.17, "RPBE": 1.75}, {"member": "0.73 nm, of Al5Co4", "PBEsol": 2.0, "r²SCAN": 2.09, "RPBE": 1.67}, {"member": "1.22 nm, of Al8Co7", "PBEsol": 1.97, "r²SCAN": 2.06, "RPBE": 1.65}, {"member": "1.87 nm, of Al12Co11", "PBEsol": 1.97, "r²SCAN": 2.05, "RPBE": 1.65}, {"member": "3.02 nm, of Al19Co18", "PBEsol": 1.97, "r²SCAN": 2.04, "RPBE": 1.64}], "agreement": {"margin": 0.03, "all methods": {"on_each_member's_sign": {"agree": 5, "disagree": 0}, "on_each_pair's_order": {"agree": 4, "disagree": 0, "too_close_to_tell": 6}}, "r²SCAN against PBEsol": {"on_each_member's_sign": {"agree": 5, "disagree": 0}, "on_each_pair's_order": {"agree": 4, "disagree": 0, "too_close_to_tell": 6}, "mean_difference": 0.082, "mean_absolute_difference_as_percent_of_the_mean_size": 4.1, "mean_absolute_difference_in_changes_between_members_as_percent_of_their_mean_size": 18.5}, "RPBE against PBEsol": {"on_each_member's_sign": {"agree": 5, "disagree": 0}, "on_each_pair's_order": {"agree": 4, "disagree": 0, "too_close_to_tell": 6}, "mean_difference": -0.328, "mean_absolute_difference_as_percent_of_the_mean_size": 16.4, "mean_absolute_difference_in_changes_between_members_as_percent_of_their_mean_size": 18.5}}}]}